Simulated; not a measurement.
{"formula": "K2NaScAs2", "space_group": "Ibam", "property": "band gap", "method": {"name": "HSE06, without phonons or spin–orbit coupling, but for the values that name the coupling", "program": "dft", "known_error": "In our tests on 150 semiconductors to which it gave 1 to 4 eV, HSE06 missed the measured gap by 0.3 eV on average, and was up to about 1 eV too narrow in ionic ones."}, "notes": ["HSE06's band edges were sought on its k-mesh, at points where the ground state's bands lie at or near their edges, and where its own levels pointed to a narrower gap. So a place that symmetry doesn't fix is usually taken from those bands, and is only rough.", "Coordinates of k are in the reciprocal axes of the conventional cell."], "structure": {"cell": {"a": 6.841, "b": 14.99, "c": 6.766}, "sites": [["K", "8j", 0.2197, 0.18, 0], ["Na", "4a", 0, 0, 0.25], ["Sc", "4b", 0.5, 0, 0.25], ["As", "8j", 0.2139, 0.4032, 0]], "relaxed_in": "r²SCAN+rVV10", "starting_structure": "a guess, made by putting other elements into another crystal's structure, and relaxing or resizing it with learned potentials"}, "values": {"band_gap_eV": 1.91, "gap_type": "indirect", "valence_top_at": "near k = (0.5, 0, 0)", "conduction_bottom_at": "zone-boundary point k = (0, 1, 0)", "least_direct_gap_eV": 2.06, "least_direct_gap_at": "zone-boundary point k = (0.5, 0.5, 0)", "band_gap_with_spin_orbit_eV": 1.9}, "ground_state": {"method": "r²SCAN+rVV10", "program": "dft", "energy_above_hull_meV_per_atom": 0, "band_gap_eV": 1.55, "magnetic_order": "none"}, "notes_on_the_results": {"notes": ["The gap with spin–orbit coupling is HSE06's, less the 0.01 eV that the coupling takes from the gap in r²SCAN on this structure."]}, "run_times": {"this_property": ["HSE06 single point with band energies (12 atoms, 32 k-points, bands at 2 k-points): 24 s on 16 vCPUs (Intel Xeon).", "r²SCAN single point, 2 runs (12 atoms): 5 s (32 k-points) and 8 s (120 k-points) on 4 vCPUs (AMD EPYC).", "r²SCAN single point with band energies (12 atoms, 32 k-points, bands at 61 k-points): 15 s on 16 vCPUs (Intel Xeon).", "r²SCAN single point with band energies (12 atoms, 32 k-points, bands at 26 k-points): 9 s on 4 vCPUs (AMD EPYC).", "r²SCAN+SOC single point with band energies (12 atoms, 32 k-points, with a search for the band edges over many further k-points): 20 s on 16 vCPUs (Intel Xeon).", "Together these used 17 vCPU-minutes.", "Of these, the runs added for a study of the band edges with spin–orbit coupling (methods run: r²SCAN, r²SCAN+SOC) used 11 vCPU-minutes.", "A calculation may also rest on runs that weren't added for it."]}}